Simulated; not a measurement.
{"property": "ideal tensile strength", "host": "Ni2Si", "host_structure": "Co2Si-type", "load": "tension along [0 0 1]", "series": ["Ideal strengths of Co2Si-type Ni2Si", "The ideal strength of Co2Si-type crystals in tension along [0 0 1]"], "definition": "The crystal is stretched along [0 0 1], which is z, with its atoms and the other five stresses relaxed. The x axis is along [1 0 0]. The ideal strength is the first peak of the true stress against the engineering strain, along a path that keeps the cell's periodicity and the symmetry that the load leaves. It is an upper bound for a crystal with no defects, and real ones usually fail far below it.", "method": "r²SCAN, PBEsol and RPBE each relaxed the crystal and followed its own path, in VASP 6.6.1 (a patched build), in a cell of 12 atoms with 768 k-points and Methfessel–Paxton smearing of 0.2 eV. All values are from plane waves to 600 eV and the PAW datasets Ni_sv_GW and Si. Stresses were corrected for the basis's Pulay stress. An optimiser of ours relaxed whatever the load's symmetry leaves free, until what was left should change the stress by about 1% or 0.02 GPa, though a point, even the peak, can be some 6% high where the crystal is about to give way. The highest point was then nudged, within that symmetry, and relaxed again more tightly. A fall of under 2% or 0.12 GPa isn't counted as a peak. The peak is the highest calculated point, so its strain can be off by half a step, and its stress can be about 2% low. The runs had no spin, and at the highest stress a start from parallel moments found no lower state. r²SCAN's path was tested near its highest stress, and further back if it was unstable there. The test took the phonons by finite displacements (Phonopy), at the 2 wavevectors of a supercell of 24 atoms with 192 k-points, and long waves in every direction from the elastic constants under that stress. It misses instabilities at other wavevectors, and any that has healed by that strain. Wavevectors are in the conventional cell's reciprocal vectors. There is no spin–orbit coupling, zero-point motion or temperature.", "known_errors": "On the cases calculated so far, the main method missed its check against published measurements, most of them taken from abstracts or at second hand: the limit in tension should be at least the strength of the best whiskers, nanowires and sheets, and was 2.4 times that at the median of 31 axes. But it was over 10% below in 5, mostly fcc metals along [1 1 0], whose measurements are themselves doubtful. Over all, the order was right in 84% of the pairs whose measurements differ by over 30%. In a sample of cases, a finer k-mesh with less smearing moved most peaks by under 1%, but several metals' by up to 7%. Where a curve pauses, the mesh can also decide whether that pause counts as the first peak, and so change the value severalfold. Single points in a second code, our DFT code, on the same structures gave most peak stresses within 2%, and all over 1 GPa within 6%. A metal's first slope is less certain than its peak. ", "peak_stress_GPa": {"r2SCAN": 16.2, "PBEsol": 14.4, "RPBE": 13.0}, "agreement": "The methods span 3.2 GPa, or 22% of their mean size.", "strain_at_the_peak_percent": {"r2SCAN": 18.8, "PBEsol": 14.4, "RPBE": 20.0}, "how_the_path_ends": {"r2SCAN, PBEsol and RPBE": "The stress passes through a smooth peak."}, "earlier_instability": "In r²SCAN no tested phonon or long wave is clearly unstable at a strain of 17.5%, where the stress is 99% of its highest.", "peak_stress_over_modulus_under_this_load_r2SCAN": 0.064, "unstrained_crystal": {"space_group": "Pnma (62)", "conventional_cell_to_which_the_indices_refer": {"r2SCAN": {"a_ang": 4.934, "b_ang": 3.696, "c_ang": 7.003}, "PBEsol": {"a_ang": 4.92, "b_ang": 3.702, "c_ang": 7.01}, "RPBE": {"a_ang": 5.073, "b_ang": 3.756, "c_ang": 7.118}}, "modulus_under_this_load_from_the_elastic_constants_r2SCAN_GPa": 253, "the_same_from_a_parabola_through_the_path's_first_three_points_r2SCAN_GPa": 255, "structure_r2SCAN": {"cell_ang": [[4.934, 0.0, 0.0], [0.0, 3.696, 0.0], [0.0, 0.0, 7.003]], "atoms_ang": ["Ni 0.211 0.924 4.939", "Ni 2.256 2.772 1.438", "Ni 4.723 2.772 2.064", "Ni 2.679 0.924 5.566", "Ni 0.840 0.924 0.419", "Ni 1.627 2.772 3.920", "Ni 4.094 2.772 6.585", "Ni 3.307 0.924 3.083", "Si 3.504 0.924 0.803", "Si 3.898 2.772 4.305", "Si 1.431 2.772 6.200", "Si 1.037 0.924 2.699"]}}, "path_r2SCAN": {"columns": ["strain_percent", "stress_GPa", "energy_meV_per_atom", "volume_change_percent", "strain_along_x_percent", "strain_along_y_percent", "the_Ni–Si_bond_that_stretches_most_ang"], "rows": ["0.0 | -0.02 | 0.0 | 0.0 | 0.0 | 0.0 | 2.388", "1.0 | 2.41 | 0.8 | 0.3 | -0.5 | -0.2 | 2.413", "2.5 | 5.64 | 4.9 | 0.8 | -1.1 | -0.6 | 2.455", "5.0 | 9.67 | 17.3 | 1.5 | -1.9 | -1.5 | 2.528", "7.5 | 12.2 | 34.9 | 2.2 | -2.7 | -2.3 | 2.609", "10.0 | 13.4 | 55.2 | 3.0 | -3.2 | -3.3 | 2.723", "12.5 | 14.0 | 76.5 | 3.9 | -3.6 | -4.2 | 2.851", "15.0 | 15.0 | 98.7 | 4.8 | -4.0 | -5.1 | 2.951", "17.5 | 16.0 | 122.1 | 5.6 | -4.1 | -6.2 | 3.033", "18.3 | 16.1 | 129.8 | 6.0 | -4.2 | -6.5 | 3.07", "18.8 | 16.2 | 134.0 | 6.0 | -4.0 | -7.1 | 3.062", "19.1 | 16.0 | 137.0 | 5.9 | -3.8 | -7.5 | 3.052"]}, "tests_of_stability_r2SCAN": {"columns": ["strain_percent", "lowest_phonon", "stiffness_of_the_softest_long_wave_GPa"], "rows": ["17.5 | 0.94 THz at q = (0.5, 0.5, 0) | 13.1"]}, "path_PBEsol_strain_percent_and_stress_GPa": "0.0 0.06; 1.0 2.33; 2.5 5.36; 5.0 9.2; 7.5 11.7; 10.0 13.1; 12.5 13.9; 13.8 14.3; 14.4 14.4; 14.7 14.4; 15.0 10.7", "path_RPBE_strain_percent_and_stress_GPa": "0.0 0.02; 1.0 1.97; 2.5 4.56; 5.0 7.76; 7.5 9.59; 10.0 10.6; 10.6 10.7; 11.2 10.8; 12.5 11.0; 15.0 11.9; 17.5 12.6; 18.8 12.9; 20.0 13.0; 20.3 12.9; 22.5 5.73", "at_the_highest_stress_r2SCAN": {"space_group": "Pnma (62)", "stresses_xx_yy_zz_yz_xz_xy_GPa_tension_positive": [0.0, 0.01, 16.2, 0.0, 0.0, 0.0], "bonds_in_the_cell_with_their_lengths_unstrained_and_here_ang": ["4 Ni–Si: 2.39 to 3.06", "4 Ni–Si: 2.29 to 2.66", "4 Ni–Ni: 2.61 to 2.92", "4 Ni–Ni: 2.56 to 2.76", "4 Ni–Si: 2.30 to 2.36", "8 Ni–Ni: 2.69 to 2.75", "8 Ni–Si: 2.29 to 2.33", "3 more sets", "4 Ni–Si: 2.69 to 2.54", "4 Ni–Ni: 2.55 to 2.39", "8 Ni–Si: 2.55 to 2.37"], "structure": {"cell_ang": [[4.739, 0.0, 0.0], [0.0, 3.435, 0.0], [0.0, 0.0, 8.316]], "atoms_ang": ["Ni 0.262 0.859 6.070", "Ni 2.107 2.576 1.912", "Ni 4.477 2.576 2.246", "Ni 2.631 0.859 6.404", "Ni 0.895 0.859 0.438", "Ni 1.474 2.576 4.596", "Ni 3.844 2.576 7.879", "Ni 3.264 0.859 3.721", "Si 3.361 0.859 1.062", "Si 3.746 2.576 5.220", "Si 1.377 2.576 7.254", "Si 0.992 0.859 3.096"]}}, "run_times": ["r²SCAN relaxation of the crystal, in VASP (12 atoms): 2,844 s on 32 vCPUs (AMD EPYC).", "r²SCAN relaxations along the path, in VASP, 11 runs (12 atoms): 1,370 to 4,012 s each on 32 vCPUs (AMD EPYC, Intel Xeon).", "r²SCAN single point at the peak, and a trial of moments, in VASP (12 atoms): 1,165 s on 32 vCPUs (AMD EPYC).", "r²SCAN phonons and stiffness of the unstrained crystal, in VASP (24 atoms): 25,681 s on 32 vCPUs (AMD EPYC).", "r²SCAN phonons and stiffness of the strained crystal, in VASP (24 atoms): 26,709 s on 32 vCPUs (AMD EPYC).", "PBEsol relaxation of the crystal, in VASP (12 atoms): 1,533 s on 32 vCPUs (AMD EPYC).", "PBEsol relaxations along the path, in VASP, 7 runs (12 atoms): 1,167 to 2,133 s each on 32 vCPUs (AMD EPYC, Intel Xeon).", "RPBE relaxation of the crystal, in VASP (12 atoms): 1,267 s on 32 vCPUs (AMD EPYC).", "RPBE relaxations along the path, in VASP, 7 runs (12 atoms): 244 to 2,680 s each on 32 vCPUs (AMD EPYC, Intel Xeon)."]}